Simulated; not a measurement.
{"series": "Reactions at a model of boron's hydroxyl (silica, as B(OH)(OSiH3)2), at its H–OB(OSiH3)2: oxidative addition", "what_changes": "the molecule", "about": "These values are gathered from the members' own records, and the series may have further members that aren't given here. A pair of members is compared in the methods that have both. The methods disagree on it if two put it in opposite orders, each by more than any stated margin, and it's otherwise too close to tell if one is within that margin. Signs are counted likewise. A percentage is null where the mean size is within the margin. Agreement between methods doesn't show that they're right.", "quantities": [{"quantity": "the reaction's enthalpy at 298 K, in kJ/mol", "methods_and_checks": ["Single points in def2-TZVPD in PySCF, on ωB97X-D3(BJ) structures (or in a few cases ωB97X-V's) that the learned potential OrbMol-v2 proposed, with harmonic thermal terms. Each is one reaction of free molecules in the gas, which was listed by rule, and the pair may react faster in another way. Against measurements on small molecules, ωB97M-V missed three of our five marks. Its reaction enthalpies are off by 7 kJ/mol on average (8%) in 27 cases with no transition metal, which passed, and by 20 (24%) in 14 with one, which missed. Its 16 rates of abstraction are off threefold on average, which passed. Its 12 other rates are off twentyfold, and their changes between like cases by 106%, which missed. The worst are its only two of transition metals: Ti(NMe2)4 with NH3 is ten million times too slow, for no known reason, and Fe(CO)4 with H2, which changes spin, 20,000 times too fast. Its 20 activation energies are off by 7 kJ/mol (42%), which missed. In that order CCSD(T), which lacks that Ti case, is off by 6%, 16%, elevenfold, eightfold and 21%. Four more cases have no calculated rate. Nearly all the rates are of silanes and germanes, and none is of Mo, W, Ru, Rh or Ir, nor of an exchange between centres, a silylation, an addition to an oxo or a transfer of O. The second reactant is a small molecule that stands for one site of a surface, and its other groups only cap the bonds that would go on into the solid. It's free in the gas, so it lacks the solid's stiffness, crowding and neighbouring sites, and a cap that bends round and binds can set a value or a trend. Each molecule is taken as a monomer, though some dimerise, as many of Al's do. No site's model was checked against a measurement on a surface. So a small difference between two sites may be chance."], "members": [{"member": "CoCp(CO) + B(OH)(OSiH3)2 → CoH(OB(OSiH3)2)Cp(CO) (Cp is cyclopentadienyl, C5H5) (CoCp(CO) as a triplet)", "note": "CoCp(CO) is a fragment of the precursor CoCp(CO)2, and the cost of making it is left out. Its own record has doubts.", "ωB97M-V": 19.6, "PW6B95-D3(BJ)": 31.6, "PBE0-D3(BJ)": 35.2, "r²SCAN-D4": -25.8}, {"member": "Mo(CO)5 + B(OH)(OSiH3)2 → MoH(OB(OSiH3)2)(CO)5", "note": "Mo(CO)5 is a fragment of the precursor Mo(CO)6, and the cost of making it is left out. Its own record has doubts.", "ωB97M-V": -25.5, "PW6B95-D3(BJ)": 0.5, "PBE0-D3(BJ)": 4.1, "r²SCAN-D4": -3.4}, {"member": "Mo(MeCp)(CO)(NO) + B(OH)(OSiH3)2 → MoH(OB(OSiH3)2)(MeCp)(CO)(NO) (MeCp is methylcyclopentadienyl, C6H7)", "note": "Mo(MeCp)(CO)(NO) is a fragment of the precursor Mo(MeCp)(CO)2(NO), and the cost of making it is left out. Its own record has doubts.", "ωB97M-V": -116.1, "PW6B95-D3(BJ)": -108.6, "PBE0-D3(BJ)": -107.8, "r²SCAN-D4": -125.4}, {"member": "Mo(cyclo[CH2CHCHCHCHCHCH])(CO)2 + B(OH)(OSiH3)2 → MoH(cyclo[CH2CHCHCHCHCHCH])(OB(OSiH3)2)(CO)2", "note": "Mo(cyclo[CH2CHCHCHCHCHCH])(CO)2 is a fragment of the precursor Mo(cyclo[CH2CHCHCHCHCHCH])(CO)3, and the cost of making it is left out. Its own record has doubts.", "ωB97M-V": -90.1, "PW6B95-D3(BJ)": -74.2, "PBE0-D3(BJ)": -68.3, "r²SCAN-D4": -81.3}, {"member": "MoCp2 + B(OH)(OSiH3)2 → MoH(OB(OSiH3)2)Cp2 (Cp is cyclopentadienyl, C5H5) (MoCp2 as a triplet)", "note": "MoCp2 is a fragment of the precursor MoH2Cp2, and the cost of making it is left out. Its own record has doubts.", "ωB97M-V": -100.1, "PW6B95-D3(BJ)": -111.2, "PBE0-D3(BJ)": -99.6, "r²SCAN-D4": -122.0}, {"member": "Ru(C2H5)Cp(CO) + B(OH)(OSiH3)2 → RuH(OB(OSiH3)2)(C2H5)Cp(CO) (Cp is cyclopentadienyl, C5H5)", "note": "Ru(C2H5)Cp(CO) is a fragment of the precursor Ru(C2H5)Cp(CO)2, and the cost of making it is left out. Its own record has doubts.", "ωB97M-V": 30.7, "PW6B95-D3(BJ)": 38.5, "PBE0-D3(BJ)": 36.5, "r²SCAN-D4": 11.5}], "agreement": {"margin": 4.0, "all methods": {"on_each_member's_sign": {"agree": 4, "disagree": 2}, "on_each_pair's_order": {"agree": 12, "disagree": 1, "too_close_to_tell": 2}}, "PW6B95-D3(BJ) against ωB97M-V": {"on_each_member's_sign": {"agree": 5, "disagree": 0, "too_close_to_tell": 1}, "on_each_pair's_order": {"agree": 14, "disagree": 0, "too_close_to_tell": 1}, "mean_difference": 9.68, "mean_absolute_difference_as_percent_of_the_mean_size": 21.0, "mean_absolute_difference_in_changes_between_members_as_percent_of_their_mean_size": 18.6}, "PBE0-D3(BJ) against ωB97M-V": {"on_each_member's_sign": {"agree": 5, "disagree": 1}, "on_each_pair's_order": {"agree": 14, "disagree": 0, "too_close_to_tell": 1}, "mean_difference": 13.6, "mean_absolute_difference_as_percent_of_the_mean_size": 21.4, "mean_absolute_difference_in_changes_between_members_as_percent_of_their_mean_size": 17.3}, "r²SCAN-D4 against ωB97M-V": {"on_each_member's_sign": {"agree": 4, "disagree": 1, "too_close_to_tell": 1}, "on_each_pair's_order": {"agree": 13, "disagree": 1, "too_close_to_tell": 1}, "mean_difference": -10.8, "mean_absolute_difference_as_percent_of_the_mean_size": 33.2, "mean_absolute_difference_in_changes_between_members_as_percent_of_their_mean_size": 38.0}}}, {"quantity": "the enthalpy of the fastest path's highest saddle over the free reactants at 298 K, in kJ/mol", "methods_and_checks": ["Single points in def2-TZVPD in PySCF, on ωB97X-D3(BJ) structures (or in a few cases ωB97X-V's) that the learned potential OrbMol-v2 proposed, with harmonic thermal terms. Each is one reaction of free molecules in the gas, which was listed by rule, and the pair may react faster in another way. Against measurements on small molecules, ωB97M-V missed three of our five marks. Its reaction enthalpies are off by 7 kJ/mol on average (8%) in 27 cases with no transition metal, which passed, and by 20 (24%) in 14 with one, which missed. Its 16 rates of abstraction are off threefold on average, which passed. Its 12 other rates are off twentyfold, and their changes between like cases by 106%, which missed. The worst are its only two of transition metals: Ti(NMe2)4 with NH3 is ten million times too slow, for no known reason, and Fe(CO)4 with H2, which changes spin, 20,000 times too fast. Its 20 activation energies are off by 7 kJ/mol (42%), which missed. In that order CCSD(T), which lacks that Ti case, is off by 6%, 16%, elevenfold, eightfold and 21%. Four more cases have no calculated rate. Nearly all the rates are of silanes and germanes, and none is of Mo, W, Ru, Rh or Ir, nor of an exchange between centres, a silylation, an addition to an oxo or a transfer of O. The second reactant is a small molecule that stands for one site of a surface, and its other groups only cap the bonds that would go on into the solid. It's free in the gas, so it lacks the solid's stiffness, crowding and neighbouring sites, and a cap that bends round and binds can set a value or a trend. Each molecule is taken as a monomer, though some dimerise, as many of Al's do. No site's model was checked against a measurement on a surface. So a small difference between two sites may be chance."], "members": [{"member": "CoCp(CO) + B(OH)(OSiH3)2 → CoH(OB(OSiH3)2)Cp(CO) (Cp is cyclopentadienyl, C5H5) (CoCp(CO) as a triplet)", "note": "CoCp(CO) is a fragment of the precursor CoCp(CO)2, and the cost of making it is left out. Its own record has doubts.", "ωB97M-V": 94.8, "PW6B95-D3(BJ)": 100.9, "PBE0-D3(BJ)": 99.8, "r²SCAN-D4": 41.3}, {"member": "Mo(CO)5 + B(OH)(OSiH3)2 → MoH(OB(OSiH3)2)(CO)5", "note": "Mo(CO)5 is a fragment of the precursor Mo(CO)6, and the cost of making it is left out. Its own record has doubts.", "ωB97M-V": 75.5, "PW6B95-D3(BJ)": 86.8, "PBE0-D3(BJ)": 85.2, "r²SCAN-D4": 72.9}, {"member": "Mo(MeCp)(CO)(NO) + B(OH)(OSiH3)2 → MoH(OB(OSiH3)2)(MeCp)(CO)(NO) (MeCp is methylcyclopentadienyl, C6H7)", "note": "Mo(MeCp)(CO)(NO) is a fragment of the precursor Mo(MeCp)(CO)2(NO), and the cost of making it is left out. Its own record has doubts.", "ωB97M-V": -7.0, "PW6B95-D3(BJ)": -8.5, "PBE0-D3(BJ)": -19.3, "r²SCAN-D4": -34.5}, {"member": "Mo(cyclo[CH2CHCHCHCHCHCH])(CO)2 + B(OH)(OSiH3)2 → MoH(cyclo[CH2CHCHCHCHCHCH])(OB(OSiH3)2)(CO)2", "note": "Mo(cyclo[CH2CHCHCHCHCHCH])(CO)2 is a fragment of the precursor Mo(cyclo[CH2CHCHCHCHCHCH])(CO)3, and the cost of making it is left out. Its own record has doubts.", "ωB97M-V": 2.8, "PW6B95-D3(BJ)": 7.4, "PBE0-D3(BJ)": -1.7, "r²SCAN-D4": -17.2}, {"member": "MoCp2 + B(OH)(OSiH3)2 → MoH(OB(OSiH3)2)Cp2 (Cp is cyclopentadienyl, C5H5) (MoCp2 as a triplet)", "note": "MoCp2 is a fragment of the precursor MoH2Cp2, and the cost of making it is left out. Its own record has doubts.", "ωB97M-V": 43.2, "PW6B95-D3(BJ)": 29.1, "PBE0-D3(BJ)": 37.2, "r²SCAN-D4": 20.4}, {"member": "Ru(C2H5)Cp(CO) + B(OH)(OSiH3)2 → RuH(OB(OSiH3)2)(C2H5)Cp(CO) (Cp is cyclopentadienyl, C5H5)", "note": "Ru(C2H5)Cp(CO) is a fragment of the precursor Ru(C2H5)Cp(CO)2, and the cost of making it is left out. Its own record has doubts.", "ωB97M-V": 82.3, "PW6B95-D3(BJ)": 85.3, "PBE0-D3(BJ)": 81.0, "r²SCAN-D4": 58.1}, {"member": "Ru(chd)(CO)2 + B(OH)(OSiH3)2 → RuH(OB(OSiH3)2)(chd)(CO)2 (chd is 1,3-cyclohexadiene, C6H8)", "note": "Ru(chd)(CO)2 is a fragment of the precursor Ru(chd)(CO)3, and the cost of making it is left out. Its own record has doubts.", "ωB97M-V": 70.6, "PW6B95-D3(BJ)": 84.3, "PBE0-D3(BJ)": 79.4, "r²SCAN-D4": 65.8}], "agreement": {"margin": 4.0, "all methods": {"on_each_member's_sign": {"agree": 6, "disagree": 1}, "on_each_pair's_order": {"agree": 15, "disagree": 5, "too_close_to_tell": 1}}, "PW6B95-D3(BJ) against ωB97M-V": {"on_each_member's_sign": {"agree": 6, "disagree": 0, "too_close_to_tell": 1}, "on_each_pair's_order": {"agree": 18, "disagree": 0, "too_close_to_tell": 3}, "mean_difference": 3.3, "mean_absolute_difference_as_percent_of_the_mean_size": 14.4, "mean_absolute_difference_in_changes_between_members_as_percent_of_their_mean_size": 22.6}, "PBE0-D3(BJ) against ωB97M-V": {"on_each_member's_sign": {"agree": 6, "disagree": 0, "too_close_to_tell": 1}, "on_each_pair's_order": {"agree": 19, "disagree": 1, "too_close_to_tell": 1}, "mean_difference": -0.0857, "mean_absolute_difference_as_percent_of_the_mean_size": 12.7, "mean_absolute_difference_in_changes_between_members_as_percent_of_their_mean_size": 21.2}, "r²SCAN-D4 against ωB97M-V": {"on_each_member's_sign": {"agree": 6, "disagree": 0, "too_close_to_tell": 1}, "on_each_pair's_order": {"agree": 16, "disagree": 5}, "mean_difference": -22.2, "mean_absolute_difference_as_percent_of_the_mean_size": 41.3, "mean_absolute_difference_in_changes_between_members_as_percent_of_their_mean_size": 40.7}}}]}